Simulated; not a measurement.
{"film": "amorphous In–Ga oxide (In:Ga = 1:2)", "defect": "an oxygen vacancy", "series": "Oxygen vacancies in amorphous In–Ga oxide (In:Ga = 1:2), from site to site", "method": "Plane-wave PAW DFT in our DFT code, at the one k-point (¼, ¼, ¼) and at the film's own fixed lattice. r²SCAN found the structures, with the middle of a smooth cutoff at 330 eV in the searches and then at 540 eV. HSE06, DD-PBE0 and HISS are single points at those structures, at 510 eV. DD-PBE0 has 1/ε∞ = 0.284 of exact exchange, by the film's calculated ε∞, and HISS is a double range-separated hybrid. An even number of electrons was relaxed without spin, and then tested for a lower magnetic state in r²SCAN, but in the hybrids only at saddles with a narrow gap. \"HSE06, relaxed\" is no single point, but has each structure converged again in HSE06. At each charge DFT relaxed starting structures about the site, and for a full shell that stayed there a learned potential proposed more. The lowest form at the site was taken, which needn't be the lowest in the cell. Where hops were searched, it then settled, step by step, into any lower minimum that it reaches with its electrons kept, either over less than 0.2 eV or, if that minimum is no hop away, by a way no higher than its lowest hop. Values are for the settled form unless they say otherwise. A vacancy lies at that O site of the perfect film which is left over when all O are matched to those by the least movement, so it can move while trapped electrons stay on some of the same metals. An ionised one often settles at another site, and its main level then includes that move. Annealing, which wasn't done, would let an ionised one find lower sites and the glass close up further about it, and so raise its levels. A hop moves an O or H by over 1.5 Å to another site, or changes what an H is bonded to. It keeps any trapped electrons at every minimum and saddle on its way, and in r²SCAN has a barrier back of at least 0.15 eV. Its barrier is r²SCAN's highest saddle over the start, with no zero-point energy or correction for images. Where it has several, those within 0.1 eV of that one were tested too, and some lower ones, as where its prefactor is large. Its rate adds the waiting time over any of them that lengthens the wait by a quarter or more in some method. An untested one may still be the slowest. A rate is along that one way, and counts no time in any minimum but the start. A hop's end may fall further. A single hop may be undone, so these aren't the activation energies of diffusion. Climbing-image nudged elastic bands (NEBs) ran towards the likeliest neighbouring minima. A saddle was sought at each hump, and any that converged was relaxed down both sides, until saddles, or NEBs with no hump, joined the two ends, or a few rounds had run. The lowest hops found are given, with each sort of end in turn. Rates are from harmonic transition-state theory with quantum modes and no thermal expansion, times Skodje and Truhlar's tunnelling factor for a parabolic barrier. A prefactor is one saddle's rate divided by exp(−barrier/kT), so it includes the zero-point energy, which the barrier leaves out. Every method's rate has r²SCAN's prefactor, in which any other mode within 15 cm⁻¹ of zero counts as 15. The modes are the whole cell's, at the lower cutoff. Structures and charges are r²SCAN's. In, Ga and Zn count as bonded to O within 2.65, 2.35 and 2.5 Å, and to H within 2.45, 2.2 and 2.25. A bond to O is broken or made if it passes that by 0.15 Å on both sides. Coordinates are in Å from the O, the vacant site, the H or the middle of two H.", "film's_making": "The film is modelled by 8 cubic, periodic and stoichiometric cells of 180 atoms, with no surface and no hydrogen of their own. A learned potential cooled each from a melt, at 10 K/ps from 1,900 to 700 K, at no pressure. r²SCAN relaxed the cells to zero pressure, though a cube keeps a shear stress of about 1 GPa, and aged them: it put a vacancy (neutral, and +2) or a proton at each O, or a hydride beside each metal atom, relaxed, undid that and relaxed again, and kept any form that was over 0.04 eV lower with no O–O or metal–metal bond. A wider search can still find lower ones. A sputtered or ALD film isn't made so, and its structure may differ.", "known_errors": "At 34 sites r²SCAN's search was repeated with twice the effort and another seed. Of their 50 lowest barriers, 37 stayed within 0.05 eV. The rest moved by a median of 24%, and three several-fold, mostly as the defect began in another form. At the full cutoff and with opposite finite differences, 12 hops' r²SCAN prefactors moved by 0.08 of a decade (root mean square; 20%), but the harmonic approximation itself wasn't tested. Converged again in cells eight times as large, in r²SCAN at the lower cutoff, 61 barriers moved by 0.10 eV (root mean square; 12% of their mean), and most where the defect rearranges the film widely. Nine more had saddles whose filled level lay over r²SCAN's conduction edge or within 0.3 eV of it, and at least four of those ionised. Even with their electrons kept at the defect, the nine fell by 25% on average (17% in HSE06 at those structures), and two by over 75%. At the same structures, 31 r²SCAN barriers differed in VASP by 0.05 eV (root mean square; 6%). Against the RPA at the same structures, 36 barriers of defects with H were on average 12% lower in r²SCAN, and 7 to 8% in HSE06 and DD-PBE0, while HISS's scattered by 12%. For 24 of bare vacancies, the root mean square difference was 5% in HSE06 and DD-PBE0, 10% in r²SCAN and 14% in HISS. ", "lab_check": "We found no measured barrier or rate that is known to be this defect's, so these values are unchecked. Models of films' anneals and transistors' drift that were built on like calculations have missed their tests against measurements.", "cell": {"atoms": "In24 Ga48 O108", "side_Å": 13.1, "film's_density_g/cm³": 5.82}, "site": "cell 2, site 131 (In2Ga2), an O that was chosen at random, apart from its cell's others", "charges": [{"charge": "+2", "start": {"vacant_O_site_in_the_perfect_film,_which_isn't_the_chosen_one": {"its_metals_(and_how_many_O_each_has)": "Ga at 1.82 Å (4 O), Ga at 1.85 Å (4 O)", "Bader_charge_e": -1.31, "electron's_potential_energy_over_the_mean_at_O_eV": 0.35}}, "search": "19 relaxations at neighbouring places, 52 NEBs and 60 saddles, after pooling with another search in this cell", "hops": [{"hop": "the vacancy moves", "saddles_on_the_way": 1, "film's_change": {"furthest_move": "O by 2.71 Å", "move_over_0.5_Å": "8 O and 3 Ga", "bonds_broken": "1 In–O and 7 Ga–O", "bonds_made": "1 In–O and 5 Ga–O"}, "saddle": {"its_unstable_mode_moves_most": "Ga", "moving_O's_metals": "Ga at 1.79 Å (4 O), Ga at 1.92 Å (5 O)", "atoms_within_3.5_Å_of_the_moving_O_xyz": "O 0.00 0.00 0.00; Ga -1.19 1.20 0.60; Ga 0.67 0.27 -1.78; O 1.95 -1.19 -1.29; Ga -0.07 -1.72 2.00; O -0.73 -2.58 0.50; O -0.56 2.80 -0.06; O -0.61 -1.95 -2.19; O 2.27 1.42 -1.45; O -2.89 0.95 -0.05; O -1.63 1.16 2.42; O -0.51 1.69 -2.61; In 0.86 -2.98 -0.79; O 2.68 1.24 1.48; Ga -2.21 -2.16 -1.28; O 0.84 -0.14 3.25; In 3.42 -0.02 -0.16", "imaginary_wavenumber_cm⁻¹": 51}, "end": {"metals_about_the_emptied_site": "Ga3"}, "end_over_the_start_eV": {"r²SCAN": 0.18, "HSE06": 0.22, "DD-PBE0": 0.23, "HISS": 0.23, "HSE06, relaxed": 0.2}, "barrier_eV": {"r²SCAN": 1.09, "HSE06": 1.18, "DD-PBE0": 1.23, "HISS": 1.35, "HSE06, relaxed": 1.18}, "barrier's_range_across_methods": {"eV": 0.27, "percent_of_their_mean": 22}, "zero-point_change_eV": -0.05, "rates": {"100 °C": {"prefactor_THz": 33.0, "log10_of_the_rate_per_second": {"r²SCAN": -1.2, "HSE06": -2.4, "DD-PBE0": -3.1, "HISS": -4.8, "HSE06, relaxed": -2.4}, "range_in_decades": 3.6}, "250 °C": {"prefactor_THz": 27.0, "log10_of_the_rate_per_second": {"r²SCAN": 2.9, "HSE06": 2.1, "DD-PBE0": 1.6, "HISS": 0.4, "HSE06, relaxed": 2.0}, "range_in_decades": 2.6}, "400 °C": {"prefactor_THz": 24.0, "log10_of_the_rate_per_second": {"r²SCAN": 5.2, "HSE06": 4.5, "DD-PBE0": 4.2, "HISS": 3.2, "HSE06, relaxed": 4.5}, "range_in_decades": 2.0}}}, {"hop": "the vacancy moves", "saddles_on_the_way": 2, "at_the_highest": "a rearrangement on the way", "film's_change": {"furthest_move": "O by 1.88 Å", "move_over_0.5_Å": "6 O and 4 Ga", "bonds_broken": "1 In–O and 5 Ga–O", "bonds_made": "5 Ga–O"}, "saddle": {"its_unstable_mode_moves_most": "Ga", "moving_O's_metals": "Ga at 1.85 Å (4 O), Ga at 1.86 Å (4 O), Ga at 2.35 Å (5 O)", "atoms_within_3.5_Å_of_the_moving_O_xyz": "O 0.00 0.00 0.00; Ga 1.47 -0.24 -1.09; Ga -1.32 -1.20 -0.52; Ga 1.03 1.78 1.14; O -0.38 2.64 0.46; O 2.62 -1.05 0.08; O -1.98 -1.74 1.12; O 1.87 1.37 -1.88; O -2.64 -0.27 -1.47; O 1.00 0.99 2.78; O 1.23 -1.21 -2.62; In -2.08 -0.17 2.47; O 0.75 -2.67 1.71; O -1.09 -2.69 -1.53; Ga -2.20 2.48 0.21; O -3.00 1.08 1.01; O 2.81 1.76 0.60; In 1.39 -1.14 2.96", "imaginary_wavenumber_cm⁻¹": 68}, "end": {"metals_about_the_emptied_site": "In2Ga"}, "end_over_the_start_eV": {"r²SCAN": 1.16, "HSE06": 1.19, "DD-PBE0": 1.21, "HISS": 1.23, "HSE06, relaxed": 1.19}, "barrier_eV": {"r²SCAN": 1.36, "HSE06": 1.43, "DD-PBE0": 1.47, "HISS": 1.56, "HSE06, relaxed": 1.42}, "barrier's_range_across_methods": {"eV": 0.2, "percent_of_their_mean": 14}, "zero-point_change_eV": -0.06, "rates": {"100 °C": {"prefactor_THz": 76.0, "log10_of_the_rate_per_second": {"r²SCAN": -4.5, "HSE06": -5.4, "DD-PBE0": -5.9, "HISS": -7.2, "HSE06, relaxed": -5.3}, "range_in_decades": 2.8}, "250 °C": {"prefactor_THz": 61.0, "log10_of_the_rate_per_second": {"r²SCAN": 0.7, "HSE06": 0.0, "DD-PBE0": -0.3, "HISS": -1.3, "HSE06, relaxed": 0.1}, "range_in_decades": 2.0}, "400 °C": {"prefactor_THz": 56.0, "log10_of_the_rate_per_second": {"r²SCAN": 3.6, "HSE06": 3.0, "DD-PBE0": 2.8, "HISS": 2.0, "HSE06, relaxed": 3.1}, "range_in_decades": 1.5}}}, {"hop": "the vacancy moves", "saddles_on_the_way": 4, "film's_change": {"furthest_move": "O by 2.68 Å", "move_over_0.5_Å": "12 O and 4 Ga", "bonds_broken": "4 In–O and 10 Ga–O", "bonds_made": "2 In–O and 6 Ga–O"}, "saddle": {"its_unstable_mode_moves_most": "O", "moving_O's_metals": "Ga at 1.88 Å (4 O), In at 2.04 Å (6 O), In at 2.07 Å (6 O)", "atoms_within_3.5_Å_of_the_moving_O_xyz": "O 0.00 0.00 0.00; Ga -0.03 1.37 1.29; In -1.66 -1.17 -0.19; In 0.97 1.18 -1.40; O 2.63 0.10 -0.16; O -1.12 -1.38 1.95; O -0.03 2.71 0.09; Ga 2.15 -1.69 0.30; O 1.54 1.28 2.18; O -0.62 1.01 -2.88; O -2.68 -0.26 -1.75; O -1.36 1.57 2.52; O -0.54 -2.45 -2.20; O 2.20 -1.45 2.16", "imaginary_wavenumber_cm⁻¹": 40}, "end": {"metals_about_the_emptied_site": "In2Ga2"}, "end_over_the_start_eV": {"r²SCAN": 1.12, "HSE06": 0.93, "DD-PBE0": 0.9, "HISS": 0.7, "HSE06, relaxed": 0.91}, "barrier_eV": {"r²SCAN": 1.6, "HSE06": 1.43, "DD-PBE0": 1.41, "HISS": 1.27}, "barrier's_range_across_methods": {"eV": 0.34, "percent_of_their_mean": 24}, "zero-point_change_eV": 0.06, "other_saddles_that_slow_it": [{"over_r²SCAN's_highest_eV": {"r²SCAN": -0.15, "HSE06": -0.11, "DD-PBE0": -0.1, "HISS": -0.07}, "imaginary_wavenumber_cm⁻¹": 96, "zero-point_change_eV": 0.04, "prefactor_THz": {"100 °C": 0.77, "250 °C": 1.0, "400 °C": 1.1}}], "rates": {"100 °C": {"prefactor_THz": 0.85, "log10_of_the_rate_per_second": {"r²SCAN": -9.7, "HSE06": -7.4, "DD-PBE0": -7.2, "HISS": -5.2}, "range_in_decades": 4.5}, "250 °C": {"prefactor_THz": 1.2, "log10_of_the_rate_per_second": {"r²SCAN": -3.4, "HSE06": -1.7, "DD-PBE0": -1.6, "HISS": -0.2}, "range_in_decades": 3.2}, "400 °C": {"prefactor_THz": 1.4, "log10_of_the_rate_per_second": {"r²SCAN": 0.1, "HSE06": 1.4, "DD-PBE0": 1.5, "HISS": 2.5}, "range_in_decades": 2.4}}, "notes": ["At the saddle, a run in relaxed HSE06 failed.", "Its rates count the other saddle given too, while the barrier and the prefactor beside them are those of r²SCAN's highest alone. A height over it is from single points at both saddles, as the search left them, with spin tested only at a narrow gap."]}]}, {"charge": "0", "start": {"vacant_O_site_in_the_perfect_film": {"its_metals_(and_how_many_O_each_has)": "Ga at 1.83 Å (4 O), In at 2.12 Å (6 O), Ga at 2.13 Å (6 O), In at 2.24 Å (6 O)", "Bader_charge_e": -1.32, "electron's_potential_energy_over_the_mean_at_O_eV": -0.16}, "trapped_electrons": {"of_the_highest_filled_level": "Ga with 3 O has 22% (and gains 0.74 e), In with 5 O has 14% (and gains 0.42 e)", "closest_of_those_metals": "Ga–In at 2.68 Å, against 3.27 in the perfect film"}}, "search": "13 relaxations at neighbouring places, 13 NEBs and 17 saddles", "ionising": "It can give electrons to the conduction band. In r²SCAN the lowest such way found has its top 0.72 eV over the start. That is only an upper bound, and has no rate, since the band lies well over its true edge at this k-point. That way is lower than any hop that was found at this charge, so in r²SCAN it would probably ionise first.", "hops": [{"hop": "the vacancy moves", "saddles_on_the_way": 1, "film's_change": {"furthest_move": "O by 2.60 Å", "move_over_0.5_Å": "1 O", "bonds_broken": "1 In–O and 1 Ga–O", "bonds_made": "1 In–O and 2 Ga–O"}, "saddle": {"its_unstable_mode_moves_most": "O", "moving_O's_metals": "Ga at 1.86 Å (5 O), In at 2.01 Å (5 O), In at 2.19 Å (6 O)", "atoms_within_3.5_Å_of_the_moving_O_xyz": "O 0.00 0.00 0.00; Ga -0.58 1.42 -1.06; In -0.24 -1.69 1.06; In 2.16 0.09 -0.37; O 0.99 0.94 -2.16; O -2.19 1.39 0.02; O 1.66 -2.18 0.17; Ga 1.38 1.31 2.03; O -2.29 -1.51 1.36; Ga -3.05 -0.25 0.27; O 0.42 2.97 -0.73; O -1.62 1.42 -2.67; O 0.33 -1.64 3.00; O -0.07 1.15 3.30", "imaginary_wavenumber_cm⁻¹": 219}, "end": {"trapped_electrons": {"of_the_highest_filled_level": "In with 4 O has 22% (and gains 0.62 e), In with 5 O has 14% (and gains 0.39 e)", "closest_of_those_metals": "In–In at 2.98 Å, against 3.46 in the perfect film"}, "metals_about_the_emptied_site": "In2Ga2"}, "end_over_the_start_eV": {"r²SCAN": -0.52, "HSE06": -0.49, "DD-PBE0": -0.45, "HISS": -0.39, "HSE06, relaxed": -0.47}, "barrier_eV": {"r²SCAN": 1.96, "HSE06": 2.21, "DD-PBE0": 2.34, "HISS": 2.57, "HSE06, relaxed": 2.2}, "barrier's_range_across_methods": {"eV": 0.62, "percent_of_their_mean": 27}, "zero-point_change_eV": -0.07, "rates": {"100 °C": {"prefactor_THz": 170.0, "log10_of_the_rate_per_second": {"HSE06": -15.5, "DD-PBE0": -17.3, "HISS": -20.5, "HSE06, relaxed": -15.5}, "range_in_decades": 5.0}, "250 °C": {"prefactor_THz": 140.0, "log10_of_the_rate_per_second": {"HSE06": -7.1, "DD-PBE0": -8.4, "HISS": -10.7, "HSE06, relaxed": -7.1}, "range_in_decades": 3.6}, "400 °C": {"prefactor_THz": 130.0, "log10_of_the_rate_per_second": {"HSE06": -2.4, "DD-PBE0": -3.4, "HISS": -5.2, "HSE06, relaxed": -2.4}, "range_in_decades": 2.8}}, "notes": ["At the saddle, in r²SCAN, the highest filled level lies over the conduction edge or within 0.3 eV of it, so in a larger cell the band may take its electrons."]}], "notes": ["Its first way out only rearranged the O about it, while its electrons stayed on the same two metals. The search went on past such minima, and counted them as its own site."]}], "note_on_the_runs": "A run of rough relaxations has up to four, with the time of all and the steps of the longest.", "run_times": ["rough r²SCAN relaxations of a search, in our DFT code, 10 runs (179 atoms): 62 to 1,008 s each on 4 vCPUs (AMD EPYC, Intel Xeon).", "rough r²SCAN bands, with their saddles and descents, in our DFT code, 56 runs (179 atoms): 110 to 3,078 s each on 8 vCPUs (AMD EPYC, Intel Xeon).", "rough r²SCAN bands, with their saddles and descents, in our DFT code, 7 runs (179 atoms): 584 to 3,583 s each on 4 vCPUs (AMD EPYC, Intel Xeon).", "a rough r²SCAN saddle and its descents, in our DFT code (179 atoms): 400 s on 4 vCPUs (AMD EPYC).", "r²SCAN saddle search and single point, in our DFT code, 5 runs (179 atoms): 316 to 1,008 s each on 8 vCPUs (AMD EPYC, AMD EPYC 9755, Intel Xeon).", "single points in HSE06, DD-PBE0, HISS, with the search for lower states, in our DFT code, 8 runs (179 atoms): 39 to 152 s each on one H100.", "HSE06 saddle search and single point, in our DFT code, 3 runs (179 atoms): 31 to 47 s each on one H100.", "r²SCAN relaxation and single point, in our DFT code, 4 runs (179 atoms): 186 to 331 s each on 8 vCPUs (AMD EPYC, Intel Xeon).", "HSE06 relaxation and single point, in our DFT code, 4 runs (179 atoms): 24 to 29 s each on one H100.", "the whole cell's rough r²SCAN force constants, by finite differences, in our DFT code, 8 runs (179 atoms): 180 to 228 s each on one H100.", "rough r²SCAN bands, with their saddles and descents, in our DFT code, 2 runs (179 atoms): 33 to 78 s each on one H100.", "single points in r²SCAN, HSE06, DD-PBE0, HISS, with the search for lower states, in our DFT code, 3 runs (179 atoms): 40 to 42 s each on one H100."]}